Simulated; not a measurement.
{"material": "amorphous Si₅₅Y₃₁Al₁₄ oxynitride with 31% N", "family": "silicate, aluminate and oxynitride glasses", "design": {"Al": 14, "Mg": 0, "Sr": 0, "La": 0, "Y": 31, "Sc": 0, "Ta": 0, "Ti": 0, "nitrogen": 31}, "nominal_atomic_percent": {"Si": 21.68, "Y": 12.22, "Al": 5.52, "O": 41.8, "N": 18.78}, "method": "One small cell of this glass, which a learned potential quenched from the melt. r²SCAN in the DFT code relaxed the atoms without spin, in a cell whose volume the potential had set, and HSE06 was run on the result. A gap lies between a cell's highest filled and lowest empty levels at Γ, so tail and defect states count. The formation energy is from the elements' crystals and O₂ and N₂ molecules, with no correction. The quench is many orders of magnitude faster than any real melt's, and the glass has no hydrogen or pores, so a deposited film may be denser or lighter. This composition may crystallise, unmix or lose nitrogen when it is really melted.", "check_against_measurements": "None of these values has been checked against measurements.", "atoms_in_the_cell": {"Al": 5, "N": 15, "O": 34, "Si": 17, "Y": 10}, "shows_crystalline_order": false, "formation_energy_ev_per_atom": -2.601, "r2scan_gap_ev": 3.568, "hse06_gap_ev": 4.467, "relaxation": {"converged": true, "steps": 7, "energy_change_ev": -0.147, "largest_force_left_ev_per_angstrom": 0.035}, "structure_from_the_learned_potential": {"cubic_cell_side_angstrom": 10.131, "positions_angstrom": {"Al": [[7.289, 9.288, 1.745], [2.66, 6.844, 2.806], [4.364, 0.696, 3.547], [3.456, 3.175, 8.81], [2.929, 6.081, 9.883]], "N": [[3.385, 8.261, 1.787], [2.813, 3.496, 2.877], [4.439, 6.499, 3.467], [8.766, 0.69, 8.127], [3.174, 0.896, 2.116], [9.829, 5.294, 9.634], [9.059, 8.118, 8.406], [9.536, 1.666, 4.669], [2.035, 5.72, 1.423], [1.415, 3.177, 5.36], [6.304, 7.707, 1.566], [6.468, 8.816, 9.095], [5.227, 9.255, 3.755], [10.105, 3.943, 2.894], [3.838, 9.977, 9.649]], "O": [[2.296, 4.484, 8.984], [3.908, 4.466, 5.243], [9.999, 6.712, 6.458], [4.073, 3.029, 0.375], [2.147, 9.597, 7.325], [1.13, 3.159, 0.696], [7.752, 1.828, 2.77], [7.69, 3.38, 7.927], [7.898, 8.091, 5.861], [8.477, 2.491, 0.118], [9.507, 7.336, 1.855], [5.949, 1.453, 8.899], [5.163, 2.242, 2.686], [0.153, 2.896, 8.364], [0.124, 9.152, 5.873], [7.13, 6.01, 9.626], [4.652, 6.436, 9.791], [4.188, 7.088, 6.105], [8.03, 5.988, 3.647], [2.793, 1.791, 7.993], [8.862, 4.299, 5.435], [6.1, 0.318, 1.124], [6.882, 0.836, 5.213], [6.283, 5.685, 5.593], [6.731, 4.081, 1.676], [8.605, 9.641, 0.5], [6.654, 3.608, 4.295], [1.574, 7.22, 4.157], [8.349, 9.64, 3.24], [2.054, 7.15, 8.798], [1.271, 9.797, 0.703], [4.864, 3.71, 7.98], [3.872, 1.873, 4.879], [4.655, 0.13, 7.003]], "Si": [[3.372, 0.231, 8.037], [10.057, 3.321, 4.533], [8.132, 0.912, 4.171], [6.064, 7.241, 10.039], [5.569, 0.089, 9.736], [4.66, 5.914, 5.042], [8.182, 9.451, 9.003], [6.6, 2.969, 2.807], [2.902, 9.73, 1.035], [3.695, 2.464, 1.853], [9.26, 8.197, 6.742], [0.749, 4.046, 9.447], [7.504, 4.954, 4.742], [2.923, 3.266, 4.626], [4.913, 7.967, 2.647], [1.459, 4.22, 2.075], [8.706, 2.279, 8.643]], "Y": [[5.638, 2.158, 6.628], [2.019, 7.54, 6.535], [9.827, 1.353, 1.447], [8.583, 5.599, 7.883], [8.556, 5.438, 1.496], [5.836, 8.784, 5.84], [0.68, 1.179, 6.595], [9.536, 7.669, 3.979], [6.239, 3.606, 9.679], [0.417, 7.765, 0.014]]}}, "structure_relaxed_by_dft": {"cubic_cell_side_angstrom": 10.131, "positions_angstrom": {"Al": [[7.264, 9.308, 1.776], [2.659, 6.841, 2.802], [4.378, 0.693, 3.534], [3.423, 3.173, 8.785], [2.941, 6.112, 9.919]], "N": [[3.383, 8.254, 1.775], [2.779, 3.497, 2.881], [4.436, 6.496, 3.454], [8.752, 0.684, 8.104], [3.18, 0.891, 2.106], [9.812, 5.295, 9.654], [9.085, 8.124, 8.43], [9.541, 1.668, 4.643], [2.007, 5.732, 1.413], [1.41, 3.178, 5.366], [6.309, 7.705, 1.554], [6.478, 8.825, 9.108], [5.245, 9.248, 3.725], [10.097, 3.986, 2.908], [3.847, 9.965, 9.637]], "O": [[2.272, 4.489, 8.963], [3.879, 4.485, 5.235], [9.999, 6.712, 6.468], [4.044, 3.032, 0.358], [2.181, 9.586, 7.269], [1.113, 3.163, 0.7], [7.719, 1.792, 2.769], [7.672, 3.363, 7.947], [7.883, 8.077, 5.908], [8.493, 2.458, 0.125], [9.532, 7.353, 1.876], [5.974, 1.455, 8.909], [5.149, 2.269, 2.674], [0.125, 2.909, 8.351], [0.104, 9.148, 5.884], [7.14, 6.024, 9.601], [4.664, 6.447, 9.79], [4.201, 7.085, 6.085], [8.032, 5.998, 3.652], [2.765, 1.766, 8.003], [8.854, 4.305, 5.447], [6.058, 0.306, 1.125], [6.918, 0.818, 5.251], [6.287, 5.666, 5.582], [6.757, 4.063, 1.653], [8.586, 9.675, 0.516], [6.68, 3.612, 4.263], [1.595, 7.196, 4.178], [8.355, 9.629, 3.265], [2.074, 7.165, 8.819], [1.288, 9.813, 0.688], [4.848, 3.689, 7.972], [3.874, 1.879, 4.875], [4.678, 0.147, 7.024]], "Si": [[3.373, 0.225, 8.034], [10.06, 3.331, 4.526], [8.131, 0.903, 4.173], [6.073, 7.253, 10.026], [5.566, 0.091, 9.733], [4.668, 5.908, 5.021], [8.18, 9.45, 9.01], [6.601, 2.969, 2.785], [2.919, 9.725, 1.025], [3.669, 2.478, 1.848], [9.258, 8.183, 6.759], [0.737, 4.045, 9.444], [7.51, 4.954, 4.732], [2.919, 3.263, 4.626], [4.913, 7.949, 2.626], [1.44, 4.24, 2.068], [8.701, 2.26, 8.654]], "Y": [[5.708, 2.121, 6.675], [2.03, 7.501, 6.538], [9.826, 1.36, 1.472], [8.611, 5.594, 7.894], [8.503, 5.529, 1.491], [5.829, 8.783, 5.832], [0.692, 1.141, 6.585], [9.576, 7.641, 3.989], [6.218, 3.626, 9.676], [0.452, 7.786, 0.036]]}}, "run_times": ["a learned potential's quench at 7 K/ps in LAMMPS, 4 melts to a run, 4 runs (398 to 401 atoms): 4,342 to 6,537 s each on 4 vCPUs (AMD EPYC).", "a learned potential's quench of 6 small cells in LAMMPS (81 atoms): 298 s on 4 vCPUs (AMD EPYC).", "r²SCAN relaxation, 6 runs (79 to 81 atoms): 33 to 61 s each on 16 vCPUs (AMD EPYC, Intel Xeon).", "r²SCAN single point, 6 runs (79 to 81 atoms): 7 to 11 s each on 16 vCPUs (AMD EPYC, Intel Xeon).", "HSE06 single point, 6 runs (79 to 81 atoms): 18 to 30 s each on 16 vCPUs (AMD EPYC, Intel Xeon)."]}